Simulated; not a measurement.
{"property": "local vibrational modes of a defect", "host": "α-quartz SiO₂", "formula": "SiO2", "defect": "an interstitial O paired with an interstitial O", "symbol": "O_i–O_i", "charge": "0", "space_group_of_the_host": "P3_221", "series": ["Local modes of an interstitial O paired with another defect, in α-quartz SiO₂", "Local modes of O_i–O_i in α-quartz SiO₂, by charge", "Local modes of O_i–O_i(0) across hosts"], "method": "Every value is calculated by DFT, and not measured, in the plane-wave PAW program VASP 6.6.1, and is in the meta-GGA r²SCAN unless it's under another method's name. The cell has 72 sites, on the lattice of r²SCAN in our DFT code, with one mean-value k-point, a cutoff of 500 eV and the PAW files O_GW_new and Si. Each run began with a rough one in PBEsol. The form and spin that it starts from were the lowest at this charge in HSE06, in a search of many sites, shapes and spins in our DFT code, on an earlier build, in which this charge is stable for some Fermi levels. That leaves out states whose carrier spreads into the host's bands. Such a search misses a lower form in about 4% of cases. r²SCAN relaxed that start, and moved each light atom (O#2 and O#1) by ±0.02 Å along three axes. The other force constants began as the perfect supercell's in r²SCAN, with guessed springs for new bonds. Those that a local mode needs were then calculated, by further moves along it, until at least 95% of it lay along calculated moves. That analysis is by our own code. To compare methods, the screened hybrid HSE06 and the GGAs PBEsol and RPBE were each set to relax the defect in that cell, and to move it there along the highest of those modes, up to three (only the highest of a degenerate set), allowing for a small change in their shape. All keep that one lattice. Each method's own would change its values. There is no dispersion term, spin–orbit coupling, temperature or zero-point expansion of the lattice.", "lab_check": "For modes of heavier atoms, r²SCAN passed a check against 45 measured lines in semiconductors, with none in an oxide. It found no mode for one. Its harmonic values of the rest were 2.0% off on average and 9% at worst, and its changes between defects in one host were 8% off, with the right sign in 269 of the 270 that were over 3%. HSE06 was about 2% off, and PBEsol and RPBE 3 to 4% too low. Over both H and heavier atoms, 45 isotope shifts were 4.6% off. Most of the measured lines were read in abstracts, reviews and tables, and no mode in a gap of the host's bands was among them.", "known_error": "In 95 defects in oxides, nitrides and other crystals with wide gaps, a cell of about twice this size changed local modes by 0.5% on average and 2.6% at most, but for one that relaxed otherwise. A 2×2×2 k-mesh changed those of about 120 defects by 0.2% on average and 3% at most. Harder PAW files at 950 eV changed 115 defects' modes by 0.5% on average and 7% at most. Moving every atom changed three defects' by at most 0.2%. A mode near a band's edge can count as local in one cell and not in another, and one can be missed if it's weakly localised, above all in a gap, or if it lies mostly on a displaced neighbour. Under 1,000 cm⁻¹ HSE06's values, which come from its forces, are now and then rough. ", "definitions": "A local mode here lies outside the perfect crystal's phonon bands (over 1% above their top, or in a gap and 2.5% clear of them), and has at least 30% of its kinetic energy on the light atoms and their neighbours. The defect's other atoms may have modes of their own, which are given apart, and only where they were calculated and lie over 2% above the bands. The point group is that of the atoms within about 3 Å of the defect, to 0.05 Å. Modes that it makes degenerate are given as one, at their mean, since the cell's shape and its k-points can split them, and can lower the point group too. Wavenumbers are harmonic unless they're called anharmonic, and are for each element's commonest isotope. Whether a mode shows in infrared absorption or Raman scattering isn't calculated. A light atom's force constants and own wavenumbers are with every other atom held, along its three principal axes, and aren't lines of a spectrum. Its quartiles are those of the wavenumbers among which its kinetic energy along that axis is shared once all atoms move. Inside the host's bands these are rough, since they rest mostly on the perfect crystal's force constants, and are no sharp lines. A small v is a vacancy.", "notes": ["RPBE has no values, as by our test it relaxed to another structure, or put the unpaired electrons elsewhere."], "structure_in_r²SCAN": {"shape": "One O lies between the sites, with 1 O at 1.21 Å. One O lies between the sites, with 1 O at 1.21 Å. Those two atoms are 1.21 Å apart.", "point_group": "C1", "atoms_Å": {"O#1": "0.000 0.000 0.000", "O#2": "-0.449 -0.789 -0.793", "O#3": "2.056 -0.744 -1.025"}, "largest_force_left_eV/Å": 0.007}, "electrons_in_r²SCAN": {"net_spin_μB": 2, "moments_in_the_atoms'_spheres_μB": {"O#1": 0.87, "O#2": 0.8}, "least_gap_within_one_spin_at_the_k_point_eV": 3.33, "energies_of_other_net_spins_above_it_unrelaxed_eV": {"0 μB, with every electron paired (opposed spins weren't tried, and may lie lower)": 1.44, "4 μB": 7.14}}, "top_of_the_host's_phonon_bands_in_r²SCAN": "1226 cm⁻¹, from the force constants of a perfect cell of 144 sites. Those lack the long-range field of the longest longitudinal optical waves, which may lie higher, or in a gap. Without that field a gap among the optical bands can also close, and a mode in it then isn't listed.", "local_modes": [{"r²SCAN_wavenumber_cm⁻¹": 1614, "degeneracy": 1, "lies": "32% above the host's phonon bands", "motion": "It mainly stretches O#2–O#1.", "shares_of_its_kinetic_energy": {"O#1": 0.5, "O#2": 0.5}, "moves_for_a_longest_of_1": {"O#1": "0.38 0.66 0.65", "O#2": "-0.36 -0.65 -0.66"}, "changes_of_bonds_with_those_moves": {"O#1–O#2": 1.99}, "direction_of_O#1's_move": "50° from the c axis", "isotopes_in_r²SCAN": [{"change": "¹⁸O in place of ¹⁶O at O#2 and O#1", "wavenumber_cm⁻¹": 1522, "shift_cm⁻¹": -92.4}], "by_method_cm⁻¹": {"r²SCAN": 1614, "HSE06": 1748, "PBEsol": 1551}, "methods'_range_as_%_of_their_mean": 12.1}], "light_atoms_in_r²SCAN": [{"atom": "O#2", "neighbours_Å": {"O#1": 1.206}, "principal_axes": [{"axis": "-0.36 -0.66 -0.67", "force_constant_eV/Å²": 77.1, "own_wavenumber_cm⁻¹": 1145, "quartiles_cm⁻¹": [160, 470, 1610]}, {"axis": "-0.93 0.22 0.29", "force_constant_eV/Å²": 5.76, "own_wavenumber_cm⁻¹": 313, "quartiles_cm⁻¹": [260, 310, 330]}, {"axis": "0.04 -0.72 0.69", "force_constant_eV/Å²": 2.58, "own_wavenumber_cm⁻¹": 209, "quartiles_cm⁻¹": [140, 180, 240]}]}, {"atom": "O#1", "neighbours_Å": {"O#2": 1.206}, "principal_axes": [{"axis": "-0.39 -0.66 -0.64", "force_constant_eV/Å²": 78.0, "own_wavenumber_cm⁻¹": 1152, "quartiles_cm⁻¹": [160, 1610, 1610]}, {"axis": "-0.90 0.13 0.42", "force_constant_eV/Å²": 7.15, "own_wavenumber_cm⁻¹": 349, "quartiles_cm⁻¹": [280, 340, 370]}, {"axis": "0.19 -0.74 0.64", "force_constant_eV/Å²": 0.96, "own_wavenumber_cm⁻¹": 127, "quartiles_cm⁻¹": [10, 60, 140]}]}], "bonds_by_method_Å": {"O#1–O#2": {"r²SCAN": 1.206, "HSE06": 1.188, "PBEsol": 1.215}}, "host_crystal": {"primitive_cell_Å": ["4.9192 0.0000 0.0000", "-2.4596 4.2602 0.0000", "0.0000 0.0000 5.4160"], "supercell_matrices": {"72 sites": [[-1, -2, -1], [1, 2, -1], [2, 0, -1]]}}, "run_times": ["r²SCAN relaxation, force constants and local modes, in VASP, in the small cell (74 atoms): 2,395 s on 16 vCPUs (Intel Xeon).", "HSE06 relaxation and displacements, in VASP, in the small cell (74 atoms): 5,412 s on 32 vCPUs (AMD EPYC).", "PBEsol relaxation and displacements, in VASP, in the small cell (74 atoms): 1,755 s on 16 vCPUs (AMD EPYC).", "RPBE relaxation and displacements, in VASP, in the small cell (74 atoms): 3,275 s on 16 vCPUs (AMD EPYC).", "r²SCAN single point at another spin, in VASP, in the small cell, 2 runs (74 atoms): 146 to 147 s each on 16 vCPUs (AMD EPYC, Intel Xeon)."]}